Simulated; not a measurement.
{"material": "P6₃/mmc WSe₂(0001) on P2/c LuTaO₄(010)", "family": "junctions of semiconductors and insulators", "design": {"substrate": "LuTaO4", "film": "WSe2", "fit": 1}, "method": "One abrupt interface between two stoichiometric slabs in vacuum, at 0 K, with the film strained to the substrate. Indices are on the axes of each space group's standard setting. Each crystal was relaxed beforehand in r²SCAN+rVV10 in VASP. The learned potential PET-MAD ranked its faces and endings, and with D3 chose the arrangement, and but for magnetic metals and some other magnets set the film's thinning and inner displacements and each slab's far face, which DFT holds as they are. r²SCAN+rVV10 in our DFT code (PAW, 480 eV, dipole correction) relaxed up to 6 Å on each side of the interface, and the same atoms of each slab alone, for up to three pairs of endings. The values are those of the pair with the highest work of separation less the cost of its two cuts, which is the potential's less what the bare slabs gain in DFT. Band edges are those of the unstrained bulk crystals in HSE06, plus any spin–orbit shift from r²SCAN in VASP, lined up by the atoms' potentials in each slab's middle, and followed to the interface along any field there.", "check_against_measurements": {"summary": "The valence offsets were compared with published measurements on 103 pairs, whatever face was measured, and the conduction offsets on 40, many of them derived from measured gaps. They were 0.91 and 0.93 eV off (root mean square). Half of the valence offsets were within 0.38 eV, but 19 missed by over 1 eV, and the worst by 3.9 eV. Sorted afterwards, those with a face that is said to be made neutral by a partly filled plane, or with a warning of a field, did no better than predicting no change, and those with a gap of over 6 eV were about 1.2 eV off. The work and the dipole are unchecked. About a fifth of the library was added after this comparison: most of its magnets, ordered alloys and semimetals, every crystal of over 24 atoms, and those with Pr, Nd or a noble gas.", "properties": {"valence offset": {"bar": "missed, with a mean error in a change of 0.92 eV, against a bar of 0.35 and 1.76 for predicting no change", "least_change_taken_as_resolved": "0.95 eV"}, "conduction offset": {"bar": "missed, with a mean error in a change of 0.70 eV, against a bar of 0.35 and 1.42 for predicting no change", "least_change_taken_as_resolved": "0.95 eV"}}}, "known_limit": "Where our DFT code holds a lanthanide's 4f shell in the core, it uses pslibrary's PAW files with an added f projector. That projector was set by agreement with VASP, so a repeat in VASP isn't wholly independent.", "warnings": ["The 4f electrons of Lu are held in the core, as for a trivalent atom, by pslibrary's PAW files with an added f projector that was set by agreement with VASP.", "Nothing tests how far the two crystals would react in time, or whether this interface could be grown. Other faces, endings or oxygen contents can give very different values."], "substrate": {"formula": "LuTaO4", "space_group": "P2/c", "lattice_lengths_A": [5.021, 5.373, 5.188], "face": "(010)", "cells_in_the_ending": 1, "outer_planes_before_relaxing": "O₂, Lu at 0.8 Å, Ta at 1.2 Å, O₂ at 1.9 Å", "on_the_relaxed_bare_face": "each element's outermost atom lies at a depth of 0.0 Å for O, 1.0 Å for Lu and 1.1 Å for Ta", "hse06_gap_eV": 5.71, "r2scan_rvv10_gap_without_spin_orbit_coupling_eV": 4.63, "spin_orbit_coupling_included": true, "bare_ionisation_energy_eV": 8.83, "bare_electron_affinity_eV": 3.13}, "film": {"formula": "WSe2", "space_group": "P6_3/mmc", "lattice_lengths_A": [3.299, 3.299, 13.083], "face": "(0001)", "cells_in_the_ending": 1, "outer_planes_before_relaxing": "Se, W at 1.7 Å", "on_the_relaxed_bare_face": "each element's outermost atom lies at a depth of 0.0 Å for Se and 1.6 Å for W", "note": "The lattice lengths are the unstrained crystal's, and the bare levels the strained film's.", "hse06_gap_eV": 1.42, "r2scan_rvv10_gap_without_spin_orbit_coupling_eV": 1.12, "spin_orbit_coupling_included": true, "bare_ionisation_energy_eV": 5.19, "bare_electron_affinity_eV": 3.77}, "fit": "8 cells of WSe₂(0001) on 3 of LuTaO₄(010), with [11-20] along [101], in 77.7 Å² and 240 atoms; the film is strained by +4.3% and −1.1% in the plane and −0.3% along its normal", "values": {"valence_offset_eV": 3.64, "conduction_offset_eV": -0.65, "work_of_separation_J_per_m2": 0.29, "shortest_distance_across_A": 3.04, "interface_dipole_eV": -0.01, "alignment": "straddling (type I), with the lower conduction edge in WSe₂ and the higher valence edge in WSe₂"}, "standard_errors": {}, "definitions": {"valence_offset_eV": "The film's valence edge less the substrate's.", "conduction_offset_eV": "The film's conduction edge less the substrate's.", "work_of_separation_J_per_m2": "The energy to part the interface into two relaxed slabs, with the film still strained.", "shortest_distance_across_A": "The shortest distance between an atom of the substrate and one of the film.", "interface_dipole_eV": "How far joining raises the film's levels against the substrate's, from where a common vacuum level puts them."}, "search": ["the learned potential PET-MAD, with D3's dispersion, relaxed 32 placings, and has a work of separation of 0.30 J/m² for this one", "LuTaO₄ ends, before relaxing and in one cell of its face, in O₂, Lu at 0.8 Å, Ta at 1.2 Å, O₂ at 1.9 Å", "WSe₂ ends, before relaxing and in one cell of its face, in Se, W at 1.7 Å"], "other_endings": [], "bonding": "shortest distance across 3.04 Å (Se–O, the film's atom first); contacts within 1.17 times their covalent radii and 0.7 Å of both atoms' shortest: none", "structure": {"cell_A": [[-4.493, 5.161, 0.0], [-10.57, -5.161, 0.0], [0.0, 0.0, 60.48]], "symbols": "O O Lu Ta O O O O Ta Lu O O O O Lu Ta O O O O Ta Lu O O O O Lu Ta O O O O Ta Lu O O O O Lu Ta O O O O Ta Lu O O O O Lu Ta O O O O Ta Lu O O O O Lu Ta O O O O Ta Lu O O O O Lu Ta O O O O Ta Lu O O O O Lu Ta O O O O Ta Lu O O O O Lu Ta O O O O Ta Lu O O O O Lu Ta O O O O Ta Lu O O O O Lu Ta O O O O Ta Lu O O O O Lu Ta O O O O Ta Lu O O Se W Se Se W Se Se W Se Se W Se Se W Se Se W Se Se W Se Se W Se Se W Se Se W Se Se W Se Se W Se Se W Se Se W Se Se W Se Se W Se Se W Se Se W Se Se W Se Se W Se Se W Se Se W Se Se W Se Se W Se Se W Se Se W Se Se W Se Se W Se Se W Se Se W Se Se W Se Se W Se", "substrate_atoms": 144, "positions_from_the_learned_potential_A": [[-8.39, 2.39, 6.88], [-6.41, 0.19, 6.88], [-5.16, -1.29, 7.84], [-7.4, 1.29, 7.97], [-3.71, 0.05, 8.73], [-6.07, 2.53, 8.73], [-6.36, -0.03, 9.55], [-8.44, 2.61, 9.55], [-7.14, 3.87, 10.24], [-4.89, 1.29, 10.6], [-5.97, 3.03, 11.42], [-3.81, -0.46, 11.42], [-8.59, 2.11, 12.3], [-6.21, 0.47, 12.3], [-5.15, -1.29, 13.12], [-7.4, 1.29, 13.49], [-3.69, -0.0, 14.21], [-6.09, 2.58, 14.21], [-6.35, 0.0, 14.92], [-8.45, 2.58, 14.92], [-2.64, -1.29, 15.63], [-4.89, 1.29, 16.01], [-5.94, 3.05, 16.82], [-3.83, -0.47, 16.82], [-8.59, 2.11, 17.68], [-6.21, 0.47, 17.68], [-5.15, -1.29, 18.49], [-7.4, 1.29, 18.87], [-3.69, -0.0, 19.58], [-6.09, 2.58, 19.58], [-6.35, 0.0, 20.29], [-8.45, 2.58, 20.29], [-2.64, -1.29, 21.01], [-4.89, 1.29, 21.38], [-5.94, 3.05, 22.2], [-3.83, -0.47, 22.2], [-8.57, 2.12, 23.08], [-6.24, 0.45, 23.09], [-5.15, -1.29, 23.89], [-7.41, 1.28, 24.26], [-3.68, 0.02, 24.94], [-6.1, 2.56, 24.94], [-6.33, -0.04, 25.77], [-8.49, 2.62, 25.75], [-7.14, 3.86, 26.48], [-4.89, 1.28, 26.64], [-6.15, 2.76, 27.58], [-3.66, -0.23, 27.58], [-3.37, 2.39, 6.88], [-1.39, 0.19, 6.88], [-4.63, 3.87, 7.84], [-2.38, 1.29, 7.97], [-13.75, 0.05, 8.73], [-11.62, -2.63, 8.73], [-1.33, -0.03, 9.55], [-3.42, 2.61, 9.55], [-12.68, -1.29, 10.24], [-10.44, -3.87, 10.6], [-11.52, -2.13, 11.42], [-13.85, -0.46, 11.42], [-3.57, 2.11, 12.3], [-1.19, 0.47, 12.3], [-4.62, 3.87, 13.12], [-2.38, 1.29, 13.49], [-13.73, -0.0, 14.21], [-11.64, -2.58, 14.21], [-1.33, 0.0, 14.92], [-3.43, 2.58, 14.92], [-12.68, -1.29, 15.63], [-10.44, -3.87, 16.01], [-11.49, -2.11, 16.82], [-13.87, -0.47, 16.82], [-3.57, 2.11, 17.68], [-1.19, 0.47, 17.68], [-4.62, 3.87, 18.49], [-2.38, 1.29, 18.87], [-13.73, -0.0, 19.58], [-11.64, -2.58, 19.58], [-1.33, 0.0, 20.29], [-3.43, 2.58, 20.29], [-12.68, -1.29, 21.01], [-10.44, -3.87, 21.38], [-11.49, -2.11, 22.2], [-13.87, -0.47, 22.2], [-3.54, 2.13, 23.09], [-1.2, 0.46, 23.09], [-4.62, 3.87, 23.89], [-2.37, 1.3, 24.26], [-13.72, 0.02, 24.98], [-11.64, -2.59, 24.97], [-1.31, -0.04, 25.77], [-3.45, 2.63, 25.78], [-12.69, -1.28, 26.53], [-10.46, -3.87, 26.69], [-11.7, -2.37, 27.64], [-13.7, -0.2, 27.64], [-8.92, -2.77, 6.88], [-11.43, 0.19, 6.88], [-10.18, -1.29, 7.84], [-7.93, -3.87, 7.97], [-8.73, 0.05, 8.73], [-6.6, -2.63, 8.73], [-11.38, -0.03, 9.55], [-8.97, -2.55, 9.55], [-7.66, -1.29, 10.24], [-9.91, 1.29, 10.6], [-6.5, -2.13, 11.42], [-8.83, -0.46, 11.42], [-9.12, -3.05, 12.3], [-11.23, 0.47, 12.3], [-10.17, -1.29, 13.12], [-7.93, -3.87, 13.49], [-8.71, -0.0, 14.21], [-6.62, -2.58, 14.21], [-11.37, 0.0, 14.92], [-8.97, -2.58, 14.92], [-7.66, -1.29, 15.63], [-9.91, 1.29, 16.01], [-6.47, -2.11, 16.82], [-8.85, -0.47, 16.82], [-9.12, -3.05, 17.68], [-11.23, 0.47, 17.68], [-10.17, -1.29, 18.49], [-7.93, -3.87, 18.87], [-8.71, -0.0, 19.58], [-6.62, -2.58, 19.58], [-11.37, 0.0, 20.29], [-8.97, -2.58, 20.29], [-7.66, -1.29, 21.01], [-9.91, 1.29, 21.38], [-6.47, -2.11, 22.2], [-8.85, -0.47, 22.2], [-9.09, -3.04, 23.11], [-11.25, 0.46, 23.11], [-10.17, -1.29, 23.9], [-12.42, 1.29, 24.28], [-8.71, 0.01, 24.97], [-6.63, -2.59, 24.98], [-11.35, -0.03, 25.81], [-9.01, -2.54, 25.81], [-7.66, -1.29, 26.53], [-9.9, 1.3, 26.7], [-6.66, -2.36, 27.64], [-8.64, -0.19, 27.64], [-8.23, -1.91, 53.6], [-10.05, -1.25, 51.95], [-8.24, -1.91, 50.31], [-10.06, -1.2, 46.98], [-8.25, -1.86, 45.33], [-10.06, -1.2, 43.68], [-8.24, -1.86, 40.46], [-10.06, -1.2, 38.81], [-8.24, -1.86, 37.16], [-10.07, -1.07, 33.83], [-8.26, -1.74, 32.18], [-10.08, -1.09, 30.54], [-11.44, -2.56, 53.6], [-13.25, -1.89, 51.95], [-11.44, -2.56, 50.31], [-13.27, -1.84, 46.98], [-11.45, -2.5, 45.33], [-13.27, -1.84, 43.68], [-11.45, -2.51, 40.46], [-13.26, -1.85, 38.81], [-11.45, -2.51, 37.16], [-13.26, -1.71, 33.85], [-11.46, -2.38, 32.2], [-13.29, -1.74, 30.57], [-4.07, 1.96, 53.6], [-5.89, 2.62, 51.95], [-4.07, 1.96, 50.31], [-5.9, 2.67, 46.98], [-4.09, 2.01, 45.33], [-5.9, 2.67, 43.68], [-4.08, 2.01, 40.46], [-5.89, 2.67, 38.81], [-4.08, 2.01, 37.16], [-5.92, 2.79, 33.86], [-4.1, 2.13, 32.24], [-5.9, 2.79, 30.6], [-7.28, 1.31, 53.6], [-9.09, 1.98, 51.95], [-7.28, 1.31, 50.31], [-9.11, 2.03, 46.98], [-7.29, 1.37, 45.33], [-9.11, 2.03, 43.68], [-7.28, 1.36, 40.46], [-9.1, 2.02, 38.81], [-7.28, 1.36, 37.16], [-9.13, 2.14, 33.83], [-7.3, 1.48, 32.21], [-9.1, 2.15, 30.54], [-10.48, 0.67, 53.6], [-12.29, 1.33, 51.95], [-10.48, 0.67, 50.31], [-7.82, -3.78, 46.98], [-10.5, 0.72, 45.33], [-7.82, -3.78, 43.68], [-10.49, 0.72, 40.46], [-7.81, -3.78, 38.81], [-10.49, 0.72, 37.16], [-7.83, -3.66, 33.82], [-10.51, 0.84, 32.18], [-7.84, -3.67, 30.54], [-13.68, 0.02, 53.6], [-11.01, -4.47, 51.95], [-13.69, 0.02, 50.31], [-11.02, -4.42, 46.98], [-13.7, 0.08, 45.33], [-11.02, -4.42, 43.68], [-13.69, 0.07, 40.46], [-11.01, -4.43, 38.81], [-13.69, 0.07, 37.16], [-11.02, -4.3, 33.84], [-13.71, 0.19, 32.19], [-11.03, -4.31, 30.55], [-1.82, -0.62, 53.6], [-3.64, 0.04, 51.95], [-1.83, -0.62, 50.31], [-3.66, 0.09, 46.98], [-1.84, -0.57, 45.33], [-3.66, 0.09, 43.68], [-1.83, -0.57, 40.46], [-3.65, 0.09, 38.81], [-1.83, -0.57, 37.16], [-3.67, 0.2, 33.87], [-1.85, -0.45, 32.22], [-3.66, 0.22, 30.59], [-5.03, -1.27, 53.6], [-6.84, -0.6, 51.95], [-5.03, -1.27, 50.31], [-6.86, -0.55, 46.98], [-5.05, -1.21, 45.33], [-6.86, -0.55, 43.68], [-5.04, -1.22, 40.46], [-6.85, -0.56, 38.81], [-5.04, -1.22, 37.16], [-6.88, -0.44, 33.84], [-5.06, -1.1, 32.21], [-6.86, -0.43, 30.56]], "relaxed_positions_A": [[-8.39, 2.39, 6.88], [-6.41, 0.19, 6.88], [-5.16, -1.29, 7.84], [-7.4, 1.29, 7.97], [-3.71, 0.05, 8.73], [-6.07, 2.53, 8.73], [-6.36, -0.03, 9.55], [-8.44, 2.61, 9.55], [-7.14, 3.87, 10.24], [-4.89, 1.29, 10.6], [-5.97, 3.03, 11.42], [-3.81, -0.46, 11.42], [-8.59, 2.11, 12.3], [-6.21, 0.47, 12.3], [-5.15, -1.29, 13.12], [-7.4, 1.29, 13.49], [-3.69, -0.0, 14.21], [-6.09, 2.58, 14.21], [-6.35, 0.0, 14.92], [-8.45, 2.58, 14.92], [-2.64, -1.29, 15.63], [-4.89, 1.29, 16.01], [-5.94, 3.05, 16.82], [-3.83, -0.47, 16.82], [-8.59, 2.11, 17.68], [-6.21, 0.47, 17.68], [-5.15, -1.29, 18.49], [-7.4, 1.29, 18.87], [-3.69, -0.0, 19.58], [-6.09, 2.58, 19.58], [-6.35, 0.0, 20.29], [-8.45, 2.58, 20.29], [-2.64, -1.29, 21.01], [-4.89, 1.29, 21.38], [-5.94, 3.05, 22.2], [-3.83, -0.47, 22.2], [-8.59, 2.12, 23.05], [-6.22, 0.45, 23.05], [-5.16, -1.29, 23.87], [-7.41, 1.28, 24.22], [-3.69, 0.02, 24.9], [-6.09, 2.56, 24.9], [-6.32, -0.05, 25.71], [-8.48, 2.62, 25.7], [-7.14, 3.86, 26.45], [-4.89, 1.28, 26.58], [-6.15, 2.74, 27.52], [-3.66, -0.2, 27.52], [-3.37, 2.39, 6.88], [-1.39, 0.19, 6.88], [-4.63, 3.87, 7.84], [-2.38, 1.29, 7.97], [-13.75, 0.05, 8.73], [-11.62, -2.63, 8.73], [-1.33, -0.03, 9.55], [-3.42, 2.61, 9.55], [-12.68, -1.29, 10.24], [-10.44, -3.87, 10.6], [-11.52, -2.13, 11.42], [-13.85, -0.46, 11.42], [-3.57, 2.11, 12.3], [-1.19, 0.47, 12.3], [-4.62, 3.87, 13.12], [-2.38, 1.29, 13.49], [-13.73, -0.0, 14.21], [-11.64, -2.58, 14.21], [-1.33, 0.0, 14.92], [-3.43, 2.58, 14.92], [-12.68, -1.29, 15.63], [-10.44, -3.87, 16.01], [-11.49, -2.11, 16.82], [-13.87, -0.47, 16.82], [-3.57, 2.11, 17.68], [-1.19, 0.47, 17.68], [-4.62, 3.87, 18.49], [-2.38, 1.29, 18.87], [-13.73, -0.0, 19.58], [-11.64, -2.58, 19.58], [-1.33, 0.0, 20.29], [-3.43, 2.58, 20.29], [-12.68, -1.29, 21.01], [-10.44, -3.87, 21.38], [-11.49, -2.11, 22.2], [-13.87, -0.47, 22.2], [-3.56, 2.13, 23.06], [-1.19, 0.46, 23.06], [-4.62, 3.87, 23.88], [-2.37, 1.3, 24.23], [-13.73, 0.02, 24.92], [-11.63, -2.6, 24.92], [-1.3, -0.04, 25.73], [-3.46, 2.62, 25.73], [-12.69, -1.29, 26.49], [-10.45, -3.87, 26.62], [-11.69, -2.4, 27.56], [-13.69, -0.18, 27.56], [-8.92, -2.77, 6.88], [-11.43, 0.19, 6.88], [-10.18, -1.29, 7.84], [-7.93, -3.87, 7.97], [-8.73, 0.05, 8.73], [-6.6, -2.63, 8.73], [-11.38, -0.03, 9.55], [-8.97, -2.55, 9.55], [-7.66, -1.29, 10.24], [-9.91, 1.29, 10.6], [-6.5, -2.13, 11.42], [-8.83, -0.46, 11.42], [-9.12, -3.05, 12.3], [-11.23, 0.47, 12.3], [-10.17, -1.29, 13.12], [-7.93, -3.87, 13.49], [-8.71, -0.0, 14.21], [-6.62, -2.58, 14.21], [-11.37, 0.0, 14.92], [-8.97, -2.58, 14.92], [-7.66, -1.29, 15.63], [-9.91, 1.29, 16.01], [-6.47, -2.11, 16.82], [-8.85, -0.47, 16.82], [-9.12, -3.05, 17.68], [-11.23, 0.47, 17.68], [-10.17, -1.29, 18.49], [-7.93, -3.87, 18.87], [-8.71, -0.0, 19.58], [-6.62, -2.58, 19.58], [-11.37, 0.0, 20.29], [-8.97, -2.58, 20.29], [-7.66, -1.29, 21.01], [-9.91, 1.29, 21.38], [-6.47, -2.11, 22.2], [-8.85, -0.47, 22.2], [-9.11, -3.03, 23.07], [-11.24, 0.45, 23.07], [-10.17, -1.29, 23.88], [-12.42, 1.29, 24.24], [-8.72, 0.02, 24.92], [-6.62, -2.6, 24.92], [-11.34, -0.03, 25.75], [-9.01, -2.55, 25.75], [-7.66, -1.29, 26.48], [-9.91, 1.3, 26.61], [-6.65, -2.38, 27.56], [-8.65, -0.17, 27.56], [-8.26, -1.82, 53.52], [-10.08, -1.15, 51.87], [-8.26, -1.82, 50.23], [-10.09, -1.1, 46.9], [-8.28, -1.76, 45.25], [-10.09, -1.1, 43.6], [-8.27, -1.77, 40.38], [-10.08, -1.11, 38.73], [-8.27, -1.77, 37.08], [-10.06, -1.06, 33.79], [-8.25, -1.73, 32.13], [-10.08, -1.08, 30.49], [-11.46, -2.46, 53.52], [-13.28, -1.8, 51.87], [-11.47, -2.46, 50.23], [-13.29, -1.75, 46.9], [-11.48, -2.41, 45.25], [-13.29, -1.75, 43.6], [-11.47, -2.41, 40.38], [-13.29, -1.75, 38.73], [-11.47, -2.41, 37.08], [-13.26, -1.7, 33.82], [-11.46, -2.37, 32.15], [-13.28, -1.72, 30.52], [-4.1, 2.06, 53.52], [-5.91, 2.72, 51.87], [-4.1, 2.05, 50.23], [-5.93, 2.77, 46.9], [-4.12, 2.11, 45.25], [-5.93, 2.77, 43.6], [-4.11, 2.1, 40.38], [-5.92, 2.76, 38.73], [-4.11, 2.1, 37.08], [-5.91, 2.8, 33.83], [-4.09, 2.14, 32.19], [-5.89, 2.81, 30.55], [-7.3, 1.41, 53.52], [-9.12, 2.07, 51.87], [-7.31, 1.41, 50.23], [-9.13, 2.12, 46.9], [-7.32, 1.46, 45.25], [-9.13, 2.12, 43.6], [-7.31, 1.46, 40.38], [-9.12, 2.12, 38.73], [-7.31, 1.46, 37.08], [-9.12, 2.15, 33.8], [-7.3, 1.49, 32.16], [-9.1, 2.17, 30.5], [-10.51, 0.77, 53.52], [-12.32, 1.43, 51.87], [-10.51, 0.76, 50.23], [-7.84, -3.68, 46.9], [-10.52, 0.82, 45.25], [-7.84, -3.68, 43.6], [-10.52, 0.81, 40.38], [-7.84, -3.69, 38.73], [-10.52, 0.81, 37.08], [-7.82, -3.64, 33.79], [-10.5, 0.85, 32.14], [-7.83, -3.66, 30.49], [-13.71, 0.12, 53.52], [-11.03, -4.38, 51.87], [-13.71, 0.12, 50.23], [-11.05, -4.33, 46.9], [-13.73, 0.17, 45.25], [-11.05, -4.33, 43.6], [-13.72, 0.17, 40.38], [-11.04, -4.33, 38.73], [-13.72, 0.17, 37.08], [-11.02, -4.28, 33.81], [-13.7, 0.2, 32.15], [-11.03, -4.3, 30.51], [-1.85, -0.53, 53.52], [-3.67, 0.14, 51.87], [-1.86, -0.53, 50.23], [-3.68, 0.19, 46.9], [-1.87, -0.47, 45.25], [-3.68, 0.19, 43.6], [-1.86, -0.48, 40.38], [-3.67, 0.18, 38.73], [-1.86, -0.48, 37.08], [-3.66, 0.22, 33.83], [-1.85, -0.44, 32.18], [-3.66, 0.24, 30.55], [-5.06, -1.17, 53.52], [-6.87, -0.51, 51.87], [-5.06, -1.17, 50.23], [-6.89, -0.46, 46.9], [-5.07, -1.12, 45.25], [-6.89, -0.46, 43.6], [-5.07, -1.12, 40.38], [-6.88, -0.46, 38.73], [-5.07, -1.12, 37.08], [-6.87, -0.43, 33.8], [-5.05, -1.08, 32.16], [-6.85, -0.41, 30.5]], "largest_force_eV_per_A": 0.05}, "run_times": ["structure search with the learned potential PET-MAD and D3 (240 atoms): 408 s on 16 vCPUs (AMD EPYC).", "r²SCAN+rVV10 potentials and edges of a bulk crystal in our DFT code (12 atoms): 5 s on 16 vCPUs (AMD EPYC).", "HSE06 band edges of a bulk crystal in our DFT code (12 atoms): 39 s on 16 vCPUs (AMD EPYC).", "r²SCAN+rVV10 potentials and edges of a bulk crystal in our DFT code (6 atoms): 6 s on 16 vCPUs (AMD EPYC).", "HSE06 band edges of a bulk crystal in our DFT code (6 atoms): 15 s on 16 vCPUs (AMD EPYC).", "r²SCAN+rVV10 relaxation of a slab in our DFT code (240 atoms): 3,957 s on 60 vCPUs (Intel Xeon).", "r²SCAN+rVV10 single point of a slab in our DFT code (240 atoms): 649 s on 60 vCPUs (Intel Xeon).", "r²SCAN+rVV10 relaxation of a slab in our DFT code (144 atoms): 763 s on 16 vCPUs (AMD EPYC).", "r²SCAN+rVV10 single point of a slab in our DFT code (144 atoms): 405 s on 16 vCPUs (Intel Xeon).", "r²SCAN+rVV10 relaxation of a slab in our DFT code (96 atoms): 271 s on 16 vCPUs (Intel Xeon).", "r²SCAN+rVV10 single point of a slab in our DFT code (96 atoms): 70 s on 16 vCPUs (AMD EPYC)."]}